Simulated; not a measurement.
{"material": "P31c Si₃N₄(10-10) on P2₁/c Ca₃WO₆(010)", "family": "junctions of semiconductors and insulators", "design": {"substrate": "Ca3WO6", "film": "Si3N4 P31c", "fit": 1}, "method": "One abrupt interface between two stoichiometric slabs in vacuum, at 0 K, with the film strained to the substrate. Indices are on the axes of each space group's standard setting. Each crystal was relaxed beforehand in r²SCAN+rVV10 in VASP. The learned potential PET-MAD ranked its faces and endings, and with D3 chose the arrangement, and but for magnetic metals and some other magnets set the film's thinning and inner displacements and each slab's far face, which DFT holds as they are. r²SCAN+rVV10 in our DFT code (PAW, 480 eV, dipole correction) relaxed up to 6 Å on each side of the interface, and the same atoms of each slab alone, for up to three pairs of endings. The values are those of the pair with the highest work of separation less the cost of its two cuts, which is the potential's less what the bare slabs gain in DFT. Band edges are those of the unstrained bulk crystals in HSE06, plus any spin–orbit shift from r²SCAN in VASP, lined up by the atoms' potentials in each slab's middle, and followed to the interface along any field there.", "check_against_measurements": {"summary": "The valence offsets were compared with published measurements on 103 pairs, whatever face was measured, and the conduction offsets on 40, many of them derived from measured gaps. They were 0.91 and 0.93 eV off (root mean square). Half of the valence offsets were within 0.38 eV, but 19 missed by over 1 eV, and the worst by 3.9 eV. Sorted afterwards, those with a face that is said to be made neutral by a partly filled plane, or with a warning of a field, did no better than predicting no change, and those with a gap of over 6 eV were about 1.2 eV off. The work and the dipole are unchecked. About a fifth of the library was added after this comparison: most of its magnets, ordered alloys and semimetals, every crystal of over 24 atoms, and those with Pr, Nd or a noble gas.", "properties": {"valence offset": {"bar": "missed, with a mean error in a change of 0.92 eV, against a bar of 0.35 and 1.76 for predicting no change", "least_change_taken_as_resolved": "0.95 eV"}, "conduction offset": {"bar": "missed, with a mean error in a change of 0.70 eV, against a bar of 0.35 and 1.42 for predicting no change", "least_change_taken_as_resolved": "0.95 eV"}}}, "warnings": ["Only those faces of Si₃N₄ that have small cells were tried, so it may have one of lower energy.", "Nothing tests how far the two crystals would react in time, or whether this interface could be grown. Other faces, endings or oxygen contents can give very different values."], "caution": "Some of these results are doubtful; see the notes after them.", "substrate": {"formula": "Ca3WO6", "space_group": "P2_1/c", "lattice_lengths_A": [5.518, 5.811, 9.664], "face": "(010)", "cells_in_the_ending": 1, "outer_planes_before_relaxing": "O₂, CaO at 1.0 Å, CaW at 1.3 Å, CaO at 1.6 Å", "on_the_relaxed_bare_face": "each element's outermost atom lies at a depth of 0.0 Å for O, 0.7 Å for Ca and 1.2 Å for W", "hse06_gap_eV": 4.62, "r2scan_rvv10_gap_without_spin_orbit_coupling_eV": 3.63, "spin_orbit_coupling_included": true, "bare_ionisation_energy_eV": 7.36, "bare_electron_affinity_eV": 2.74}, "film": {"formula": "Si3N4", "space_group": "P31c", "lattice_lengths_A": [7.744, 7.744, 5.614], "face": "(10-10)", "cells_in_the_ending": 1, "outer_planes_before_relaxing": "N₂, Si₂N at 0.5 Å, Si at 1.1 Å, Si at 1.7 Å (the cut goes through a plane of N₄, and leaves it partly filled, with N₂)", "on_the_relaxed_bare_face": "each element's outermost atom lies at a depth of 0.0 Å for N and 0.7 Å for Si", "note": "The lattice lengths are the unstrained crystal's, and the bare levels the strained film's.", "hse06_gap_eV": 6.14, "r2scan_rvv10_gap_without_spin_orbit_coupling_eV": 5.31, "spin_orbit_coupling_included": false, "bare_ionisation_energy_eV": 8.47, "bare_electron_affinity_eV": 2.33}, "fit": "1 cell of Si₃N₄(10-10) on 1 of Ca₃WO₆(010), with [0001] along [100], in 44.0 Å² and 154 atoms; the film is strained by +2.9% and −1.7% in the plane and −0.4% along its normal", "values": {"valence_offset_eV": 2.27, "conduction_offset_eV": 3.8, "work_of_separation_J_per_m2": 3.4, "shortest_distance_across_A": 1.63, "interface_dipole_eV": 3.38, "alignment": "staggered (type II), with the lower conduction edge in Ca₃WO₆ and the higher valence edge in Si₃N₄"}, "standard_errors": {}, "definitions": {"valence_offset_eV": "The film's valence edge less the substrate's.", "conduction_offset_eV": "The film's conduction edge less the substrate's.", "work_of_separation_J_per_m2": "The energy to part the interface into two relaxed slabs, with the film still strained.", "shortest_distance_across_A": "The shortest distance between an atom of the substrate and one of the film.", "interface_dipole_eV": "How far joining raises the film's levels against the substrate's, from where a common vacuum level puts them."}, "search": ["the learned potential PET-MAD, with D3's dispersion, relaxed 64 placings of 4 pairs of endings, and has a work of separation of 3.45 J/m² for this one", "Ca₃WO₆ ends, before relaxing and in one cell of its face, in O₂, CaO at 1.0 Å, CaW at 1.3 Å, CaO at 1.6 Å", "Si₃N₄ ends, before relaxing and in one cell of its face, in N₂, Si₂N at 0.5 Å, Si at 1.1 Å, Si at 1.7 Å (the cut goes through a plane of N₄, and leaves it partly filled, with N₂)"], "other_endings": ["in the same DFT with Ca₃WO₆ ending in O, O at 0.6 Å, CaO at 1.3 Å, CaW at 1.6 Å (the cut goes through a plane of O₂, and leaves it partly filled, with O) and Si₃N₄ ending in Si, SiN at 0.7 Å, N₄ at 1.2 Å, Si at 1.7 Å (the cut goes through a plane of Si₂, and leaves it partly filled, with Si), which ranks 0.29 J/m² behind: valence offset +2.46 eV, conduction offset +3.99 eV, dipole +1.71 eV and work of separation 2.69 J/m², with a bare ionisation energy of 7.42 eV for Ca₃WO₆, a bare ionisation energy of 6.66 eV for Si₃N₄ and Si–O nearest across (its joined cell's furthest atom, of Ca, moved 0.99 Å; less sure, for states deep in a bare slab's gap)", "in the same DFT with Si₃N₄ ending in Si, SiN at 0.7 Å, N₄ at 1.2 Å, Si at 1.7 Å (the cut goes through a plane of Si₂, and leaves it partly filled, with Si), which ranks 0.45 J/m² behind: valence offset +0.96 eV, conduction offset +2.49 eV, dipole +0.26 eV and work of separation 2.49 J/m², with a bare ionisation energy of 6.66 eV for Si₃N₄ and Si–O nearest across (its joined cell's furthest atom, of Si, moved 0.94 Å; less sure, for states deep in a bare slab's gap)"], "bonding": "shortest distance across 1.63 Å (Si–O, the film's atom first); contacts within 1.17 times their covalent radii and 0.7 Å of both atoms' shortest: Si–O 6.8 per nm² at 1.63–1.72 Å, N–W 2.3 per nm² at 1.94 Å, N–Ca 9.1 per nm² at 2.19–2.58 Å", "structure": {"cell_A": [[5.518, 0.0, 0.0], [-0.049, 7.967, 0.0], [0.0, 0.0, 53.76]], "symbols": "O O Ca O Ca W O Ca O O O O Ca O Ca W O Ca O O O O Ca O Ca W O Ca O O O O Ca O Ca W O Ca O O O O Ca O Ca W O Ca O O O O Ca O Ca W O Ca O O O O Ca O Ca W O Ca O O N N N Si Si Si Si N N N N N Si Si Si Si N N N N N Si Si Si Si N N N N N N Si Si Si Si N N N N N Si Si Si Si N N N N N Si Si Si Si N N N N N N Si Si Si Si N N N N N Si Si Si Si N N N N N Si Si Si Si N N N", "substrate_atoms": 70, "positions_from_the_learned_potential_A": [[0.61, 3.94, 6.88], [1.23, 0.2, 6.96], [0.15, 5.95, 7.6], [3.31, 1.77, 7.41], [2.67, 3.96, 7.55], [2.68, 0.15, 8.06], [2.41, 6.21, 8.04], [-0.0, 2.08, 7.86], [4.42, 7.69, 8.59], [4.51, 4.57, 9.15], [1.94, 0.57, 9.64], [1.61, 3.69, 9.67], [2.81, 5.79, 10.39], [4.9, 2.21, 10.29], [5.45, 0.04, 10.68], [-0.0, 3.99, 10.64], [0.58, 5.82, 10.96], [2.71, 2.2, 11.11], [3.95, 4.34, 11.75], [3.63, 7.4, 11.99], [0.9, 3.42, 12.29], [1.19, 0.4, 12.58], [5.39, 6.02, 13.24], [3.39, 1.79, 13.28], [2.73, 3.98, 13.59], [2.76, 0.0, 13.59], [2.08, 6.17, 13.9], [0.08, 1.94, 13.94], [4.28, 7.56, 14.61], [4.57, 4.55, 14.89], [1.84, 0.57, 15.19], [1.55, 3.58, 15.48], [2.81, 5.93, 16.15], [4.87, 2.19, 16.19], [0.0, 0.0, 16.5], [-0.02, 3.98, 16.5], [0.6, 5.78, 16.81], [2.65, 2.04, 16.84], [3.92, 4.39, 17.51], [3.63, 7.4, 17.8], [0.9, 3.42, 18.1], [1.19, 0.4, 18.39], [5.39, 6.02, 19.05], [3.39, 1.79, 19.09], [2.73, 3.98, 19.4], [2.76, 0.0, 19.4], [2.08, 6.17, 19.71], [0.08, 1.94, 19.75], [4.28, 7.56, 20.42], [4.57, 4.55, 20.7], [1.86, 0.55, 21.05], [1.5, 3.59, 21.21], [2.81, 5.95, 21.95], [4.89, 2.15, 22.02], [-0.01, 7.92, 22.31], [5.48, 3.97, 22.29], [0.61, 5.75, 22.67], [2.66, 2.19, 22.56], [3.87, 4.35, 23.29], [3.79, 7.32, 23.81], [0.95, 3.4, 23.82], [1.35, 0.2, 24.2], [5.06, 5.73, 24.86], [3.33, 1.85, 24.77], [2.57, 4.1, 25.42], [2.87, 0.18, 25.24], [3.13, 6.34, 26.14], [0.05, 1.93, 25.36], [4.49, 0.5, 26.74], [4.54, 3.76, 26.26], [5.02, 4.18, 46.7], [3.43, 1.7, 46.88], [4.5, 6.99, 46.56], [3.55, 0.23, 46.19], [4.41, 2.79, 46.19], [4.69, 5.54, 45.81], [1.84, 4.6, 44.67], [3.26, 5.44, 44.62], [0.48, 5.55, 44.59], [2.74, 0.24, 44.62], [4.46, 2.49, 44.44], [1.7, 3.01, 44.16], [2.97, 1.81, 43.92], [2.97, 6.85, 43.58], [0.15, 2.86, 43.3], [0.17, 5.89, 42.93], [4.45, 7.06, 42.69], [1.71, 6.53, 42.4], [5.42, 4.27, 42.31], [3.18, 1.47, 42.23], [0.42, 1.58, 42.17], [4.6, 0.57, 41.79], [1.85, 1.63, 41.18], [1.82, 6.58, 40.66], [0.23, 4.05, 40.63], [1.75, 3.2, 40.4], [0.42, 5.71, 40.11], [4.61, 0.26, 40.09], [1.87, 0.27, 40.09], [3.18, 5.72, 40.07], [4.5, 3.2, 39.78], [2.99, 4.05, 39.55], [4.58, 6.58, 39.51], [4.61, 1.63, 39.0], [1.86, 0.58, 38.38], [3.21, 1.58, 37.99], [0.45, 1.5, 37.96], [2.67, 4.27, 37.87], [4.46, 6.51, 37.78], [1.71, 7.06, 37.48], [2.95, 5.86, 37.22], [2.98, 2.89, 36.86], [0.19, 6.87, 36.64], [0.22, 1.88, 36.28], [4.5, 3.07, 36.02], [1.73, 2.53, 35.71], [5.45, 0.29, 35.63], [3.19, 5.48, 35.53], [0.42, 5.57, 35.5], [4.6, 4.56, 35.11], [1.83, 5.61, 34.5], [1.84, 2.6, 33.98], [0.26, 0.06, 33.95], [1.72, 7.18, 33.72], [0.44, 1.73, 33.43], [4.59, 4.25, 33.41], [1.85, 4.25, 33.4], [3.2, 1.73, 33.39], [4.48, 7.18, 33.1], [3.02, 0.06, 32.87], [4.6, 2.6, 32.83], [4.6, 5.61, 32.31], [1.84, 4.56, 31.69], [3.19, 5.56, 31.32], [0.44, 5.5, 31.28], [2.69, 0.27, 31.19], [4.44, 2.56, 31.12], [1.7, 3.07, 30.81], [2.95, 1.87, 30.55], [2.98, 6.86, 30.18], [0.17, 2.87, 29.98], [0.2, 5.85, 29.58], [4.46, 7.03, 29.27], [1.77, 6.43, 29.03], [5.38, 4.26, 28.97], [3.17, 1.51, 28.88], [0.38, 1.47, 28.98], [4.55, 0.59, 28.38], [1.75, 1.62, 27.92], [1.89, 6.56, 27.31], [0.22, 4.1, 27.29], [1.44, 2.94, 26.97], [0.79, 5.55, 26.67], [1.8, 0.26, 26.86]], "relaxed_positions_A": [[0.61, 3.94, 6.88], [1.23, 0.2, 6.96], [0.15, 5.95, 7.6], [3.31, 1.77, 7.41], [2.67, 3.96, 7.55], [2.68, 0.15, 8.06], [2.41, 6.21, 8.04], [-0.0, 2.08, 7.86], [4.42, 7.69, 8.59], [4.51, 4.57, 9.15], [1.94, 0.57, 9.64], [1.61, 3.69, 9.67], [2.81, 5.79, 10.39], [4.9, 2.21, 10.29], [5.45, 0.04, 10.68], [-0.0, 3.99, 10.64], [0.58, 5.82, 10.96], [2.71, 2.2, 11.11], [3.95, 4.34, 11.75], [3.63, 7.4, 11.99], [0.9, 3.42, 12.29], [1.19, 0.4, 12.58], [5.39, 6.02, 13.24], [3.39, 1.79, 13.28], [2.73, 3.98, 13.59], [2.76, 0.0, 13.59], [2.08, 6.17, 13.9], [0.08, 1.94, 13.94], [4.28, 7.56, 14.61], [4.57, 4.55, 14.89], [1.84, 0.57, 15.19], [1.55, 3.58, 15.48], [2.81, 5.93, 16.15], [4.87, 2.19, 16.19], [0.0, 0.0, 16.5], [-0.02, 3.98, 16.5], [0.6, 5.78, 16.81], [2.65, 2.04, 16.84], [3.92, 4.39, 17.51], [3.63, 7.4, 17.8], [0.9, 3.42, 18.1], [1.19, 0.4, 18.39], [5.39, 6.02, 19.05], [3.39, 1.79, 19.09], [2.73, 3.98, 19.4], [2.76, 0.0, 19.4], [2.08, 6.17, 19.71], [0.08, 1.94, 19.75], [4.28, 7.56, 20.42], [4.57, 4.55, 20.7], [1.85, 0.55, 21.02], [1.5, 3.57, 21.2], [2.81, 5.93, 21.97], [4.89, 2.14, 22.01], [-0.01, 7.92, 22.33], [5.49, 3.97, 22.3], [0.61, 5.74, 22.65], [2.66, 2.17, 22.58], [3.88, 4.33, 23.29], [3.79, 7.3, 23.81], [0.97, 3.39, 23.8], [1.38, 0.24, 24.18], [5.07, 5.73, 24.88], [3.36, 1.85, 24.77], [2.59, 4.09, 25.43], [2.89, 0.18, 25.24], [3.16, 6.33, 26.15], [0.07, 1.92, 25.35], [4.49, 0.51, 26.73], [4.57, 3.76, 26.23], [5.02, 4.17, 46.7], [3.44, 1.7, 46.89], [4.5, 6.98, 46.56], [3.56, 0.22, 46.19], [4.42, 2.78, 46.19], [4.7, 5.53, 45.82], [1.85, 4.59, 44.68], [3.27, 5.43, 44.62], [0.48, 5.54, 44.59], [2.74, 0.23, 44.63], [4.47, 2.48, 44.45], [1.7, 3.0, 44.16], [2.97, 1.8, 43.93], [2.97, 6.84, 43.59], [0.15, 2.85, 43.31], [0.18, 5.88, 42.94], [4.46, 7.05, 42.69], [1.72, 6.52, 42.41], [5.42, 4.26, 42.32], [3.19, 1.46, 42.24], [0.43, 1.57, 42.17], [4.6, 0.56, 41.79], [1.85, 1.62, 41.19], [1.82, 6.57, 40.67], [0.24, 4.04, 40.63], [1.75, 3.19, 40.41], [0.42, 5.7, 40.11], [4.62, 0.25, 40.1], [1.88, 0.26, 40.09], [3.18, 5.71, 40.07], [4.51, 3.19, 39.78], [3.0, 4.04, 39.55], [4.58, 6.57, 39.52], [4.61, 1.62, 39.0], [1.87, 0.57, 38.39], [3.21, 1.57, 38.0], [0.46, 1.49, 37.97], [2.67, 4.26, 37.87], [4.46, 6.5, 37.79], [1.72, 7.05, 37.48], [2.95, 5.85, 37.22], [2.98, 2.88, 36.86], [0.19, 6.86, 36.65], [0.22, 1.87, 36.28], [4.5, 3.06, 36.02], [1.74, 2.52, 35.72], [5.45, 0.28, 35.64], [3.19, 5.47, 35.54], [0.42, 5.56, 35.51], [4.6, 4.55, 35.12], [1.83, 5.6, 34.51], [1.84, 2.59, 33.99], [0.26, 0.05, 33.95], [1.73, 7.17, 33.73], [0.45, 1.72, 33.43], [4.59, 4.24, 33.42], [1.85, 4.24, 33.41], [3.21, 1.72, 33.39], [4.48, 7.17, 33.1], [3.02, 0.05, 32.87], [4.61, 2.59, 32.84], [4.6, 5.6, 32.32], [1.84, 4.55, 31.7], [3.19, 5.55, 31.31], [0.44, 5.49, 31.27], [2.71, 0.26, 31.18], [4.45, 2.55, 31.12], [1.71, 3.06, 30.8], [2.95, 1.86, 30.56], [2.99, 6.84, 30.17], [0.18, 2.86, 29.98], [0.2, 5.83, 29.58], [4.46, 7.01, 29.25], [1.77, 6.42, 29.02], [5.39, 4.24, 28.96], [3.17, 1.5, 28.87], [0.39, 1.47, 28.97], [4.56, 0.59, 28.38], [1.75, 1.61, 27.92], [1.91, 6.54, 27.31], [0.24, 4.08, 27.28], [1.44, 2.91, 26.96], [0.83, 5.52, 26.65], [1.8, 0.24, 26.84]], "largest_force_eV_per_A": 0.077}, "notes_on_the_results": {"warnings": ["Alone, the slab of Si₃N₄ has states deep in its gap, as a face that isn't fully reconstructed does. Its bare levels, the dipole and the work may therefore be far from a real surface's, and so may the line-up where the crystals hardly bond.", "The joined cell has rearranged, moving an atom of O in Ca₃WO₆ by 1.3 Å, and another search could end elsewhere."]}, "run_times": ["structure search with the learned potential PET-MAD and D3 (154 atoms): 926 s on 16 vCPUs (AMD EPYC).", "r²SCAN+rVV10 potentials and edges of a bulk crystal in our DFT code, 2 runs (20 to 28 atoms): 8 to 10 s each on 16 vCPUs (AMD EPYC, Intel Xeon).", "HSE06 band edges of a bulk crystal in our DFT code (20 atoms): 14 s on 60 vCPUs (Intel Xeon).", "HSE06 band edges of a bulk crystal in our DFT code (28 atoms): 12 s on 16 vCPUs (AMD EPYC).", "r²SCAN+rVV10 relaxation of a slab in our DFT code, 7 runs (70 to 154 atoms): 43 to 457 s each on 16 vCPUs (AMD EPYC, Intel Xeon).", "r²SCAN+rVV10 single point of a slab in our DFT code, 7 runs (70 to 154 atoms): 40 to 236 s each on 16 vCPUs (AMD EPYC, Intel Xeon)."]}